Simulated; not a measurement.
{"formula": "MnGa3", "space_group": "Pnma", "property": "magnetic ground state among collinear orders", "method": {"name": "r²SCAN", "program": "dft", "known_error": "On metals of V to Ni other than oxides and halides in our tests, it told rightly whether a magnet has a net moment or is an antiferromagnet in 82 of 96, made strong magnets' net moments 14% too large on average, and gave moments to 13 of 22 that have no magnetic order. Its competing phases and elements may have used any of our builds. Put on one zero, their energies agreed within 0.13 meV per atom in nine of ten, but about one magnetic run in fifty ended in another state."}, "notes": ["The moments are spins alone, and a site's is that within a sphere whose radius is about 0.4 of its atom's shortest bond.", "Plain r²SCAN's moments in the antiferromagnetic metals that we tested were about right where the measured ones are large, but 1 to 2 μB too high where those are about 2 μB or less. Plain r²SCAN also gives moments, small or large, to many metals that have no magnetic order."], "caution": "Some of these results are doubtful; see the notes after them.", "structure": {"cell": {"a": 6.174, "b": 8.116, "c": 5.061}, "sites": [["Mn", "4c", 0.1548, 0.25, 0.1266], ["Ga", "4c", 0.5236, 0.25, 0.8752], ["Ga", "8d", 0.1852, 0.5292, 0.8964]], "relaxed_in": "r²SCAN", "starting_structure": "a guess, made by putting other elements into a known structure and scaling its cell"}, "values": {"magnetic_order": "antiferromagnetic", "kind_of_order_is_decided_in_this_method": true, "net_moment_μB_per_formula_unit": 0.0, "site_moments_μB": {"Mn": [2.9, -2.9]}, "list_of_orders": [{"order": "the ground state's order (spins opposed in all of the Mn–Mn pairs at 3.33 Å and none at 4.67 Å)", "energy_meV_per_magnetic_atom": -137}, {"order": "spins opposed in none of the Mn–Mn pairs at 3.33 Å and half at 4.67 Å", "energy_meV_per_magnetic_atom": -92}, {"order": "spins opposed in none of the Mn–Mn pairs at 3.33 Å and all at 4.67 Å", "energy_meV_per_magnetic_atom": -74}, {"order": "spins opposed in all of the Mn–Mn pairs at 3.33 Å and all at 4.67 Å", "energy_meV_per_magnetic_atom": -14.2}, {"order": "parallel spins", "energy_meV_per_magnetic_atom": 0}]}, "ground_state": {"method": "r²SCAN", "program": "dft", "energy_above_hull_meV_per_atom": 77}, "notes_on_the_results": {"notes": ["By their coarse meshes of k-points, the list's energies can be several meV off.", "Another structure of this formula, one built by analogy with a form of FeGa₃, in space group P4_2/mnm, lies 11 meV per atom below the crystal.", "Spins are opposed in all of the Mn–Mn pairs at 3.33 Å and in none at 4.67 Å. The spins form alternating (012) layers, 1.2 Å apart.", "This is the lowest state found from 24 collinear starts. The list's distances and energies, per Mn, are from rougher runs with fewer k-points, on one structure close to the final one. With the two compared states relaxed and with the full k-points, this state lies 28 meV per Mn below parallel spins. The list leaves out further states, from +2.3 up."]}}